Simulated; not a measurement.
{"material": "R-3m Ba₃Nb₂O₈(0001) on P3₁21 Se(10-10)", "family": "junctions of semiconductors and insulators", "design": {"substrate": "Se", "film": "Ba3Nb2O8", "fit": 1}, "method": "One abrupt interface between two stoichiometric slabs in vacuum, at 0 K, with the film strained to the substrate. Indices are on the axes of each space group's standard setting. Each crystal was relaxed beforehand in r²SCAN+rVV10 in VASP. The learned potential PET-MAD ranked its faces and endings, and with D3 chose the arrangement, and but for magnetic metals and some other magnets set the film's thinning and inner displacements and each slab's far face, which DFT holds as they are. r²SCAN+rVV10 in our DFT code (PAW, 480 eV, dipole correction) relaxed up to 6 Å on each side of the interface, and the same atoms of each slab alone, for up to three pairs of endings. The values are those of the pair with the highest work of separation less the cost of its two cuts, which is the potential's less what the bare slabs gain in DFT. Band edges are those of the unstrained bulk crystals in HSE06, plus any spin–orbit shift from r²SCAN in VASP, lined up by the atoms' potentials in each slab's middle, and followed to the interface along any field there.", "check_against_measurements": {"summary": "The valence offsets were compared with published measurements on 103 pairs, whatever face was measured, and the conduction offsets on 40, many of them derived from measured gaps. They were 0.91 and 0.93 eV off (root mean square). Half of the valence offsets were within 0.38 eV, but 19 missed by over 1 eV, and the worst by 3.9 eV. Sorted afterwards, those with a face that is said to be made neutral by a partly filled plane, or with a warning of a field, did no better than predicting no change, and those with a gap of over 6 eV were about 1.2 eV off. The work and the dipole are unchecked. About a fifth of the library was added after this comparison: most of its magnets, ordered alloys and semimetals, every crystal of over 24 atoms, and those with Pr, Nd or a noble gas.", "properties": {"valence offset": {"bar": "missed, with a mean error in a change of 0.92 eV, against a bar of 0.35 and 1.76 for predicting no change", "least_change_taken_as_resolved": "0.95 eV"}, "conduction offset": {"bar": "missed, with a mean error in a change of 0.70 eV, against a bar of 0.35 and 1.42 for predicting no change", "least_change_taken_as_resolved": "0.95 eV"}}}, "known_limit": "Our DFT code often warns that a k-mesh, which is shifted off Γ, lacks the crystal's symmetry. For 107 bulk crystals with that warning, the HSE06 gaps were within 0.1 eV of VASP's. Its effect on the slabs is untested.", "warnings": ["Nothing tests how far the two crystals would react in time, or whether this interface could be grown. Other faces, endings or oxygen contents can give very different values."], "substrate": {"formula": "Se", "space_group": "P3_121", "lattice_lengths_A": [4.312, 4.312, 5.031], "face": "(10-10)", "cells_in_the_ending": 1, "outer_planes_before_relaxing": "Se, Se at 0.9 Å, Se at 1.7 Å", "hse06_gap_eV": 1.57, "r2scan_rvv10_gap_without_spin_orbit_coupling_eV": 1.09, "spin_orbit_coupling_included": true, "bare_ionisation_energy_eV": 5.42, "bare_electron_affinity_eV": 3.84}, "film": {"formula": "Ba3Nb2O8", "space_group": "R-3m", "lattice_lengths_A": [6.006, 6.006, 21.349], "face": "(0001)", "cells_in_the_ending": 1, "outer_planes_before_relaxing": "Ba, O₃ at 0.7 Å, Nb at 1.3 Å, O at 2.6 Å", "on_the_relaxed_bare_face": "each element's outermost atom lies at a depth of 0.0 Å for Ba, 0.5 Å for O and 1.2 Å for Nb", "note": "The lattice lengths are the unstrained crystal's, and the bare levels the strained film's.", "hse06_gap_eV": 6.19, "r2scan_rvv10_gap_without_spin_orbit_coupling_eV": 5.24, "spin_orbit_coupling_included": true, "bare_ionisation_energy_eV": 5.26, "bare_electron_affinity_eV": -0.93}, "fit": "3 cells of Ba₃Nb₂O₈(0001) on 4 of Se(10-10), with [1-100] along [2-42-3], in 86.8 Å² and 189 atoms; the film is strained by −3.3% and −4.3% in the plane and +2.9% along its normal", "values": {"valence_offset_eV": -1.07, "conduction_offset_eV": 3.54, "work_of_separation_J_per_m2": 0.38, "shortest_distance_across_A": 2.64, "interface_dipole_eV": -1.23, "alignment": "straddling (type I), with the lower conduction edge in Se and the higher valence edge in Se"}, "standard_errors": {}, "definitions": {"valence_offset_eV": "The film's valence edge less the substrate's.", "conduction_offset_eV": "The film's conduction edge less the substrate's.", "work_of_separation_J_per_m2": "The energy to part the interface into two relaxed slabs, with the film still strained.", "shortest_distance_across_A": "The shortest distance between an atom of the substrate and one of the film.", "interface_dipole_eV": "How far joining raises the film's levels against the substrate's, from where a common vacuum level puts them."}, "search": ["the learned potential PET-MAD, with D3's dispersion, relaxed 32 placings, and has a work of separation of 0.47 J/m² for this one", "Se ends, before relaxing and in one cell of its face, in Se, Se at 0.9 Å, Se at 1.7 Å", "Ba₃Nb₂O₈ ends, before relaxing and in one cell of its face, in Ba, O₃ at 0.7 Å, Nb at 1.3 Å, O at 2.6 Å"], "other_endings": [], "bonding": "shortest distance across 2.64 Å (O–Se, the film's atom first); contacts within 1.17 times their covalent radii and 0.7 Å of both atoms' shortest: Ba–Se 5.8 per nm² at 3.36–3.80 Å", "structure": {"cell_A": [[8.624, 5.031, 0.0], [-8.624, 5.031, 0.0], [0.0, 0.0, 57.6]], "symbols": "Se Se Se Se Se Se Se Se Se Se Se Se Se Se Se Se Se Se Se Se Se Se Se Se Se Se Se Se Se Se Se Se Se Se Se Se Se Se Se Se Se Se Se Se Se Se Se Se Se Se Se Se Se Se Se Se Se Se Se Se Se Se Se Se Se Se Se Se Se Se Se Se Ba O O O Nb O Ba O Nb O O O Ba Ba O O O Nb O Ba O Nb O O O Ba Ba O O O Nb O Ba O Nb O O O Ba Ba O O O Nb O Ba O Nb O O O Ba Ba O O O Nb O Ba O Nb O O O Ba Ba O O O Nb O Ba O Nb O O O Ba Ba O O O Nb O Ba O Nb O O O Ba Ba O O O Nb O Ba O Nb O O O Ba Ba O O O Nb O Ba O Nb O O O Ba", "substrate_atoms": 72, "positions_from_the_learned_potential_A": [[-1.71, 4.93, 7.13], [-3.13, 6.63, 7.91], [-1.69, 8.29, 8.83], [-3.86, 5.02, 11.01], [-0.98, 6.71, 11.86], [4.8, 3.35, 12.71], [-1.66, 5.03, 14.74], [-3.14, 6.71, 15.59], [-1.66, 8.39, 16.44], [-3.82, 5.03, 18.48], [-0.98, 6.71, 19.33], [4.8, 3.35, 20.18], [-1.66, 5.03, 22.21], [-3.12, 6.71, 23.07], [-1.67, 8.39, 23.9], [-3.74, 5.18, 26.09], [-0.84, 6.84, 27.17], [4.55, 3.54, 28.03], [-6.02, 4.93, 7.13], [1.18, 1.6, 7.91], [2.62, 3.26, 8.83], [-8.17, 5.02, 11.01], [-5.29, 6.71, 11.86], [0.49, 3.35, 12.71], [-5.98, 5.03, 14.74], [1.17, 1.68, 15.59], [2.65, 3.35, 16.44], [-8.13, 5.03, 18.48], [-5.29, 6.71, 19.33], [0.49, 3.35, 20.18], [-5.98, 5.03, 22.21], [1.18, 1.67, 23.09], [2.61, 3.37, 23.92], [-7.96, 5.01, 26.02], [-5.27, 6.77, 27.06], [0.42, 3.41, 27.7], [2.6, 4.93, 7.13], [1.18, 6.63, 7.91], [2.62, 8.29, 8.83], [0.46, 5.02, 11.01], [3.33, 6.71, 11.86], [0.49, 8.39, 12.71], [2.65, 5.03, 14.74], [1.17, 6.71, 15.59], [2.65, 8.39, 16.44], [0.49, 5.03, 18.48], [3.33, 6.71, 19.33], [0.49, 8.39, 20.18], [2.65, 5.03, 22.21], [1.21, 6.72, 23.07], [2.68, 8.4, 23.89], [0.5, 5.18, 26.11], [3.43, 6.79, 26.91], [0.65, 8.53, 27.88], [6.91, 4.93, 7.13], [5.5, 6.63, 7.91], [-1.69, 3.26, 8.83], [4.77, 5.02, 11.01], [-0.98, 1.68, 11.86], [-3.82, 3.35, 12.71], [6.96, 5.03, 14.74], [5.49, 6.71, 15.59], [-1.66, 3.35, 16.44], [4.8, 5.03, 18.48], [-0.98, 1.68, 19.33], [-3.82, 3.35, 20.18], [6.96, 5.03, 22.21], [5.51, 6.7, 23.11], [-1.67, 3.38, 23.91], [4.81, 5.02, 26.18], [-0.86, 1.65, 26.77], [-3.57, 3.37, 27.6], [4.69, 3.9, 50.47], [0.55, 1.08, 49.84], [-2.3, 1.64, 49.83], [-1.35, 8.91, 49.89], [4.71, 7.24, 49.19], [4.71, 3.91, 47.98], [7.59, 5.53, 47.71], [4.69, 7.28, 47.33], [1.84, 8.89, 46.12], [6.19, 4.72, 45.44], [0.36, 9.75, 45.44], [-1.05, 2.15, 45.45], [4.71, 7.22, 44.76], [7.59, 5.55, 43.26], [-2.52, 3.01, 42.58], [3.31, 8.04, 42.58], [4.71, 5.58, 42.58], [1.83, 8.9, 41.9], [7.59, 5.56, 40.65], [4.71, 7.22, 40.35], [-1.04, 3.86, 40.05], [7.59, 5.54, 38.8], [3.31, 6.39, 38.11], [6.11, 6.4, 38.12], [-3.92, 3.83, 38.13], [-1.04, 3.86, 37.44], [4.71, 7.22, 35.94], [6.11, 4.69, 35.26], [0.43, 9.72, 35.25], [-1.04, 2.23, 35.26], [7.58, 5.55, 34.57], [4.83, 7.1, 33.41], [-1.08, 3.87, 32.97], [7.62, 5.5, 32.72], [4.71, 7.21, 31.55], [-2.33, 2.77, 30.85], [-5.22, 3.32, 30.96], [4.44, 5.55, 30.8], [7.49, 5.51, 30.16], [-1.06, 3.9, 50.47], [3.42, 6.11, 49.84], [0.57, 6.67, 49.83], [1.52, 3.88, 49.89], [-1.04, 7.24, 49.19], [-1.04, 3.91, 47.98], [1.84, 5.53, 47.71], [-1.06, 7.28, 47.33], [4.71, 3.86, 46.12], [0.44, 4.72, 45.44], [3.24, 4.72, 45.44], [1.83, 7.18, 45.45], [-1.04, 7.22, 44.76], [1.84, 5.55, 43.26], [0.36, 8.04, 42.58], [-2.44, 8.04, 42.58], [-1.04, 5.58, 42.58], [4.71, 3.87, 41.9], [1.84, 5.56, 40.65], [-1.04, 7.22, 40.35], [1.83, 8.9, 40.05], [1.84, 5.54, 38.8], [-2.44, 6.39, 38.11], [0.36, 6.4, 38.12], [-1.05, 8.86, 38.13], [1.84, 8.89, 37.44], [-1.04, 7.22, 35.94], [0.36, 4.69, 35.26], [3.31, 4.69, 35.25], [1.84, 7.26, 35.26], [1.84, 5.55, 34.57], [-0.9, 7.17, 33.39], [1.76, 8.92, 32.96], [1.92, 5.51, 32.71], [-1.01, 7.18, 31.53], [0.58, 7.72, 30.81], [-2.33, 8.31, 30.91], [-1.37, 5.51, 30.88], [1.88, 5.5, 30.13], [1.82, 8.93, 50.47], [-2.33, 6.11, 49.84], [-5.18, 6.67, 49.83], [-4.23, 3.88, 49.89], [1.83, 2.21, 49.19], [1.84, 8.94, 47.98], [-3.91, 5.53, 47.71], [1.81, 2.25, 47.33], [-1.04, 3.86, 46.12], [-5.31, 4.72, 45.44], [-2.51, 4.72, 45.44], [-3.92, 7.18, 45.45], [1.84, 2.18, 44.76], [-3.91, 5.55, 43.26], [3.23, 3.01, 42.58], [0.43, 3.01, 42.58], [-6.79, 5.58, 42.58], [-1.04, 3.87, 41.9], [-3.91, 5.56, 40.65], [1.83, 2.19, 40.35], [4.71, 3.86, 40.05], [-3.91, 5.54, 38.8], [0.44, 1.36, 38.11], [-5.39, 6.4, 38.12], [1.83, 3.83, 38.13], [4.71, 3.86, 37.44], [1.84, 2.19, 35.94], [-5.39, 4.69, 35.26], [-2.44, 4.69, 35.25], [-3.91, 7.26, 35.26], [-3.92, 5.55, 34.58], [1.88, 2.04, 33.39], [4.69, 3.89, 32.96], [-3.86, 5.5, 32.73], [1.82, 2.15, 31.53], [3.44, 2.72, 30.86], [0.56, 3.34, 30.95], [-7.17, 5.54, 30.79], [-3.91, 5.51, 30.19]], "relaxed_positions_A": [[-1.71, 4.93, 7.13], [-3.13, 6.63, 7.91], [-1.69, 8.29, 8.83], [-3.86, 5.02, 11.01], [-0.98, 6.71, 11.86], [4.8, 3.35, 12.71], [-1.66, 5.03, 14.74], [-3.14, 6.71, 15.59], [-1.66, 8.39, 16.44], [-3.82, 5.03, 18.48], [-0.98, 6.71, 19.33], [4.8, 3.35, 20.18], [-1.66, 5.03, 22.21], [-3.13, 6.72, 23.06], [-1.66, 8.39, 23.91], [-3.86, 5.2, 26.07], [-0.92, 6.87, 27.17], [4.37, 3.53, 28.09], [-6.02, 4.93, 7.13], [1.18, 1.6, 7.91], [2.62, 3.26, 8.83], [-8.17, 5.02, 11.01], [-5.29, 6.71, 11.86], [0.49, 3.35, 12.71], [-5.98, 5.03, 14.74], [1.17, 1.68, 15.59], [2.65, 3.35, 16.44], [-8.13, 5.03, 18.48], [-5.29, 6.71, 19.33], [0.49, 3.35, 20.18], [-5.98, 5.03, 22.21], [1.16, 1.67, 23.07], [2.59, 3.36, 23.93], [-7.98, 4.96, 26.05], [-5.43, 6.76, 27.07], [0.24, 3.39, 27.74], [2.6, 4.93, 7.13], [1.18, 6.63, 7.91], [2.62, 8.29, 8.83], [0.46, 5.02, 11.01], [3.33, 6.71, 11.86], [0.49, 8.39, 12.71], [2.65, 5.03, 14.74], [1.17, 6.71, 15.59], [2.65, 8.39, 16.44], [0.49, 5.03, 18.48], [3.33, 6.71, 19.33], [0.49, 8.39, 20.18], [2.65, 5.03, 22.21], [1.2, 6.72, 23.08], [2.69, 8.39, 23.9], [0.41, 5.16, 26.14], [3.34, 6.75, 26.83], [0.59, 8.51, 27.99], [6.91, 4.93, 7.13], [5.5, 6.63, 7.91], [-1.69, 3.26, 8.83], [4.77, 5.02, 11.01], [-0.98, 1.68, 11.86], [-3.82, 3.35, 12.71], [6.96, 5.03, 14.74], [5.49, 6.71, 15.59], [-1.66, 3.35, 16.44], [4.8, 5.03, 18.48], [-0.98, 1.68, 19.33], [-3.82, 3.35, 20.18], [6.96, 5.03, 22.21], [5.5, 6.7, 23.1], [-1.69, 3.38, 23.93], [4.74, 4.94, 26.17], [-0.93, 1.59, 26.71], [-3.68, 3.35, 27.53], [4.68, 3.89, 50.36], [0.54, 1.07, 49.74], [-2.31, 1.63, 49.73], [-1.36, 8.9, 49.78], [4.7, 7.23, 49.08], [4.7, 3.9, 47.87], [7.58, 5.52, 47.6], [4.68, 7.28, 47.22], [1.83, 8.89, 46.01], [6.18, 4.71, 45.33], [0.35, 9.75, 45.34], [-1.05, 2.14, 45.34], [4.7, 7.21, 44.66], [7.58, 5.54, 43.15], [-2.52, 3.01, 42.47], [3.3, 8.03, 42.47], [4.7, 5.57, 42.47], [1.83, 8.89, 41.79], [7.58, 5.55, 40.54], [4.7, 7.21, 40.24], [-1.05, 3.86, 39.94], [7.58, 5.53, 38.69], [3.3, 6.39, 38.01], [6.1, 6.39, 38.01], [-3.93, 3.82, 38.02], [-1.05, 3.86, 37.33], [4.7, 7.22, 35.83], [6.1, 4.68, 35.15], [0.43, 9.71, 35.15], [-1.05, 2.22, 35.15], [7.57, 5.54, 34.47], [4.92, 7.08, 33.26], [-1.11, 3.84, 32.9], [7.7, 5.51, 32.62], [4.7, 7.18, 31.42], [-2.41, 2.84, 30.67], [-5.28, 3.25, 30.88], [4.51, 5.52, 30.64], [7.44, 5.52, 30.12], [-1.07, 3.89, 50.36], [3.41, 6.1, 49.74], [0.57, 6.66, 49.73], [1.51, 3.87, 49.78], [-1.05, 7.23, 49.08], [-1.05, 3.9, 47.87], [1.83, 5.52, 47.6], [-1.07, 7.28, 47.22], [4.7, 3.86, 46.01], [0.43, 4.71, 45.33], [3.23, 4.72, 45.34], [1.82, 7.17, 45.34], [-1.05, 7.21, 44.66], [1.83, 5.54, 43.15], [0.35, 8.04, 42.47], [-2.45, 8.03, 42.47], [-1.05, 5.57, 42.47], [4.7, 3.86, 41.79], [1.83, 5.55, 40.54], [-1.05, 7.21, 40.24], [1.82, 8.89, 39.94], [1.83, 5.53, 38.69], [-2.45, 6.39, 38.01], [0.35, 6.39, 38.01], [-1.05, 8.85, 38.02], [1.83, 8.89, 37.33], [-1.05, 7.22, 35.83], [0.35, 4.68, 35.15], [3.3, 4.68, 35.15], [1.83, 7.25, 35.15], [1.83, 5.54, 34.47], [-0.69, 7.16, 33.23], [1.73, 8.92, 32.9], [2.02, 5.48, 32.61], [-0.97, 7.16, 31.39], [0.55, 7.73, 30.51], [-2.36, 8.24, 30.85], [-1.3, 5.48, 30.76], [1.88, 5.44, 30.09], [1.81, 8.92, 50.36], [-2.34, 6.1, 49.74], [-5.18, 6.66, 49.73], [-4.24, 3.87, 49.78], [1.82, 2.2, 49.08], [1.83, 8.94, 47.87], [-3.92, 5.52, 47.6], [1.81, 2.24, 47.22], [-1.05, 3.86, 46.01], [-5.32, 4.71, 45.33], [-2.52, 4.72, 45.34], [-3.93, 7.17, 45.34], [1.83, 2.18, 44.66], [-3.92, 5.54, 43.15], [3.22, 3.01, 42.47], [0.43, 3.0, 42.47], [-6.8, 5.57, 42.47], [-1.05, 3.86, 41.79], [-3.92, 5.55, 40.54], [1.82, 2.18, 40.24], [4.7, 3.86, 39.94], [-3.92, 5.53, 38.69], [0.43, 1.36, 38.01], [-5.4, 6.39, 38.01], [1.82, 3.82, 38.02], [4.7, 3.86, 37.33], [1.83, 2.19, 35.83], [-5.4, 4.68, 35.15], [-2.45, 4.68, 35.15], [-3.92, 7.25, 35.15], [-3.92, 5.54, 34.48], [2.03, 1.99, 33.21], [4.62, 3.86, 32.88], [-3.78, 5.51, 32.63], [1.83, 2.1, 31.35], [3.4, 2.74, 30.61], [0.51, 3.24, 30.83], [-7.15, 5.49, 30.62], [-3.86, 5.46, 30.14]], "largest_force_eV_per_A": 0.048}, "run_times": ["structure search with the learned potential PET-MAD and D3 (189 atoms): 317 s on 16 vCPUs (Intel Xeon).", "r²SCAN+rVV10 potentials and edges of a bulk crystal in our DFT code, 2 runs (3 to 13 atoms): 6 to 14 s each on 16 vCPUs (AMD EPYC, Intel Xeon).", "HSE06 band edges of a bulk crystal in our DFT code, 2 runs (3 to 13 atoms): 11 to 12 s each on 16 vCPUs (AMD EPYC).", "r²SCAN+rVV10 relaxation of a slab in our DFT code, 3 runs (72 to 189 atoms): 77 to 1,404 s each on 16 vCPUs (AMD EPYC, Intel Xeon).", "r²SCAN+rVV10 single point of a slab in our DFT code (189 atoms): 618 s on 60 vCPUs (Intel Xeon).", "r²SCAN+rVV10 single point of a slab in our DFT code, 2 runs (72 to 117 atoms): 43 to 159 s each on 16 vCPUs (AMD EPYC)."]}